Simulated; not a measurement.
{"formula": "FrCuThTe3", "space_group": "Cmcm", "property": "orbital make-up of the electronic states", "method": {"name": "r²SCAN+rVV10, with Löwdin's projections of the states", "program": "our DFT code", "known_error": "In our tests on 61 crystals, our DFT code and VASP agreed within 0.05 eV on a centre and 1 point on a share nine times in ten, but another choice of orbitals often changes a share by 10 to 60% of itself, and typically moves a centre by 0.1 eV, or by 0.3 for an early metal's d and 0.7 for a metal's p."}, "notes": ["Our DFT code projects the states on free atoms' orbitals, made orthogonal by Löwdin's method, and our own script averages over energy, so counts and shares are approximate.", "A shell's centre is the mean energy of the middle 80% of its filled states, over all its element's atoms, and its marks are the means around their 10% and 90% points. Its count includes its share of the bonds, so a formally empty shell has one too.", "Energies are from the valence-band top, and states are counted down to −12 eV, or −17 for Th 6d, Te 5s and Te 5p. A shell may have gaps between its marks, so its centre is a mean and needn't be a level. Weight in a distant band can pull a mark far out, and the centre too.", "The shares of the highest filled and the lowest empty state are means over any states that are degenerate with them. Those within 0.3 eV can differ, since a flatter band nearby can outweigh that state.", "In reality the 5f states of Th are much changed by spin–orbit coupling and by correlation, which are left out, so their figures are only a rough guide.", "The rest of the states lies in shells that aren't named, such as most elements' outer s, or in no orbital, as between the atoms. Most metals' empty p shells aren't projected on, so their neighbours' counts and shares take in part of that weight.", "The d shell of Th is wide enough to take in part of the neighbours' states, so its weight in the filled states can be too high.", "The f shell of Th is empty in the free atom, so its count is mixed in from other states, and its weight in the filled states depends much on the projection.", "r²SCAN puts the empty f levels of Th too low, so their share of the lowest empty states can be too high.", "These states are calculated without spin–orbit coupling, which would split Te 5p, Th 5f and Th 6d.", "The remaining notes are on the crystal's structure and ground state.", "Nearly all the compounds of Fr from which the hull is built are copies of like elements' compounds, so a missing competing phase is likelier than usual.", "r²SCAN+rVV10 puts Cu's and Ag's filled d levels too high, so such a compound's gap is typically 0.6 to 1.1 eV too narrow, and can close.", "With spin–orbit coupling a gap in r²SCAN+rVV10 is usually too narrow, so it needn't be nearer the real one than the gap without."], "values": {"filled_shells": {"Cu 3d": {"electrons_per_atom": 9.8, "centre_eV": -1.84, "lower_mark_eV": -2.7, "upper_mark_eV": -0.7}, "Th 6d": {"electrons_per_atom": 2.5, "centre_eV": null, "lower_mark_eV": null, "upper_mark_eV": -1.0}, "Th 5f": {"electrons_per_atom": 0.6, "centre_eV": -1.18, "lower_mark_eV": -3.9, "upper_mark_eV": -0.4}, "Te 5s": {"electrons_per_atom": 1.7, "centre_eV": -10.54, "lower_mark_eV": -11.0, "upper_mark_eV": -8.7}, "Te 5p": {"electrons_per_atom": 4.6, "centre_eV": -2.07, "lower_mark_eV": -3.6, "upper_mark_eV": -0.6}}, "shares_within_0.3_eV_of_the_valence_band_top_percent": {"Te 5p": 55, "Cu 3d": 30, "Th 5f": 10, "Th 6d": 3, "the rest": 2}, "shares_within_0.3_eV_of_the_conduction_band_bottom_percent": {"Th 6d": 70, "Te 5p": 10, "Th 5f": 5, "Cu 3d": 1, "Te 5s": 1, "the rest": 14}, "shares_of_the_highest_filled_state_percent": {"Te 5p": 57, "Cu 3d": 28, "Th 5f": 14, "the rest": 1}, "shares_of_the_lowest_empty_state_percent": {"Th 6d": 71, "Te 5p": 8, "Cu 3d": 2, "Te 5s": 1, "the rest": 18}}, "structure": {"cell": {"a": 4.435, "b": 17.124, "c": 11.636}, "sites": [["Fr", "4c", 0, 0.2585, 0.25], ["Cu", "4c", 0, 0.5318, 0.25], ["Th", "4a", 0, 0, 0], ["Te", "4c", 0, 0.9414, 0.25], ["Te", "8f", 0, 0.379, 0.565]], "relaxed_in": "r²SCAN+rVV10", "starting_structure": "a guess, made by putting other elements into another crystal's structure, with its cell estimated from like compounds, by learned potentials and a fit to DFT's volumes"}, "ground_state": {"method": "r²SCAN+rVV10", "program": "our DFT code", "energy_above_hull_meV_per_atom": 0, "magnetic_order": "none"}, "notes_on_the_results": {"notes": ["Part of Th 6d lies far down, among the s bands, which pull its lower mark down to −9.5 eV, and can pull its centre too, which comes out at −3.02 eV, so neither is given as a value."]}, "run_times": {"this_property": ["Our DFT code, r²SCAN+rVV10 single point with density of states (12 atoms, 108 k-points, 845-point k-mesh for the density of states): 67 s on 16 vCPUs (Intel Xeon)."]}}